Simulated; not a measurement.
{"series": "The 180° wall on (010), with the tetragonal pattern reversed and the polar layers in register, which is locally Pbca, moving so that the threefold oxygens pass through the cations' plane, into the next tetrahedron along c, with Sc in place of a cation, with a charge of −1, at (0, 0, 0) of the non-polar parent's cell, in a supercell of 168 sites", "what_changes": "the crystal", "about": "These values are gathered from the members' own records, and the series may have further members that aren't given here. A pair of members is compared in the methods that have both. The methods disagree on it if two put it in opposite orders, each by more than any stated margin, and it's otherwise too close to tell if one is within that margin. Signs are counted likewise. A percentage is null where the mean size is within the margin. Agreement between methods doesn't show that they're right.", "quantities": [{"quantity": "the defect's binding energy to the wall, in eV", "methods_and_checks": ["Plane-wave PAW DFT at 0 K in the DFT code. The structures are r²SCAN+rVV10's, and the other methods are single points on those, scaled to their own lattices. No measured binding energy was found. In cells of 1.5 to 2.25 times the area, those of 54 cases in wurtzites changed on average by 7% of their mean size (one more took another form), three in PbTiO₃ by 27% and nine in HfO₂ by 23%."], "members": [{"member": "HfO₂", "r²SCAN+rVV10": 0.018, "r²SCAN": 0.02, "PBEsol": 0.017, "LDA": 0.016, "HSE06": 0.021}, {"member": "Hf₀.₅Zr₀.₅O₂ (ordered, in planes that alternate along c)", "r²SCAN+rVV10": 0.019, "r²SCAN": 0.02, "PBEsol": 0.017, "LDA": 0.015, "HSE06": 0.021}, {"member": "ZrO₂", "r²SCAN+rVV10": 0.017, "r²SCAN": 0.023, "PBEsol": 0.017, "LDA": 0.014, "HSE06": 0.026}], "agreement": {"margin": 0.02, "all methods": {"on_each_member's_sign": {"agree": 0, "disagree": 0, "too_close_to_tell": 3}, "on_each_pair's_order": {"agree": 0, "disagree": 0, "too_close_to_tell": 3}}, "r²SCAN against r²SCAN+rVV10": {"on_each_member's_sign": {"agree": 0, "disagree": 0, "too_close_to_tell": 3}, "on_each_pair's_order": {"agree": 0, "disagree": 0, "too_close_to_tell": 3}, "mean_difference": 0.003, "mean_absolute_difference_as_percent_of_the_mean_size": null, "mean_absolute_difference_in_changes_between_members_as_percent_of_their_mean_size": null}, "PBEsol against r²SCAN+rVV10": {"on_each_member's_sign": {"agree": 0, "disagree": 0, "too_close_to_tell": 3}, "on_each_pair's_order": {"agree": 0, "disagree": 0, "too_close_to_tell": 3}, "mean_difference": -0.001, "mean_absolute_difference_as_percent_of_the_mean_size": null, "mean_absolute_difference_in_changes_between_members_as_percent_of_their_mean_size": null}, "LDA against r²SCAN+rVV10": {"on_each_member's_sign": {"agree": 0, "disagree": 0, "too_close_to_tell": 3}, "on_each_pair's_order": {"agree": 0, "disagree": 0, "too_close_to_tell": 3}, "mean_difference": -0.003, "mean_absolute_difference_as_percent_of_the_mean_size": null, "mean_absolute_difference_in_changes_between_members_as_percent_of_their_mean_size": null}, "HSE06 against r²SCAN+rVV10": {"on_each_member's_sign": {"agree": 0, "disagree": 0, "too_close_to_tell": 3}, "on_each_pair's_order": {"agree": 0, "disagree": 0, "too_close_to_tell": 3}, "mean_difference": 0.00467, "mean_absolute_difference_as_percent_of_the_mean_size": null, "mean_absolute_difference_in_changes_between_members_as_percent_of_their_mean_size": null}}}, {"quantity": "the barrier of the step through the defect, as the mean of its two directions, less the clean wall's, in eV", "methods_and_checks": ["Plane-wave PAW DFT at 0 K in the DFT code. The structures are r²SCAN+rVV10's, and the other methods are single points on those, scaled to their own lattices. These barriers are for a periodic cell, and none has been checked against a measurement. In AlN eight defects' effects on one changed by 100% of their mean size, on average, in a cell of twice the area."], "members": [{"member": "HfO₂", "r²SCAN+rVV10": 0.073, "r²SCAN": 0.083, "PBEsol": 0.074, "LDA": 0.064, "HSE06": 0.088}, {"member": "Hf₀.₅Zr₀.₅O₂ (ordered, in planes that alternate along c)", "r²SCAN+rVV10": 0.064, "r²SCAN": 0.073, "PBEsol": 0.065, "LDA": 0.055, "HSE06": 0.08}, {"member": "ZrO₂", "r²SCAN+rVV10": 0.039, "r²SCAN": 0.045, "PBEsol": 0.042, "LDA": 0.033, "HSE06": 0.055}], "agreement": {"margin": 0.02, "all methods": {"on_each_member's_sign": {"agree": 3, "disagree": 0}, "on_each_pair's_order": {"agree": 2, "disagree": 0, "too_close_to_tell": 1}}, "r²SCAN against r²SCAN+rVV10": {"on_each_member's_sign": {"agree": 3, "disagree": 0}, "on_each_pair's_order": {"agree": 2, "disagree": 0, "too_close_to_tell": 1}, "mean_difference": 0.00833, "mean_absolute_difference_as_percent_of_the_mean_size": 14.2, "mean_absolute_difference_in_changes_between_members_as_percent_of_their_mean_size": 11.8}, "PBEsol against r²SCAN+rVV10": {"on_each_member's_sign": {"agree": 3, "disagree": 0}, "on_each_pair's_order": {"agree": 2, "disagree": 0, "too_close_to_tell": 1}, "mean_difference": 0.00167, "mean_absolute_difference_as_percent_of_the_mean_size": 2.8, "mean_absolute_difference_in_changes_between_members_as_percent_of_their_mean_size": 5.9}, "LDA against r²SCAN+rVV10": {"on_each_member's_sign": {"agree": 3, "disagree": 0}, "on_each_pair's_order": {"agree": 2, "disagree": 0, "too_close_to_tell": 1}, "mean_difference": -0.008, "mean_absolute_difference_as_percent_of_the_mean_size": 13.6, "mean_absolute_difference_in_changes_between_members_as_percent_of_their_mean_size": 8.8}, "HSE06 against r²SCAN+rVV10": {"on_each_member's_sign": {"agree": 3, "disagree": 0}, "on_each_pair's_order": {"agree": 2, "disagree": 0, "too_close_to_tell": 1}, "mean_difference": 0.0157, "mean_absolute_difference_as_percent_of_the_mean_size": 26.7, "mean_absolute_difference_in_changes_between_members_as_percent_of_their_mean_size": 2.9}}}, {"quantity": "the highest climb to pass the defect, in the harder direction, less the clean wall's barrier, in eV", "methods_and_checks": ["Plane-wave PAW DFT at 0 K in the DFT code. The structures are r²SCAN+rVV10's, and the other methods are single points on those, scaled to their own lattices. These barriers are for a periodic cell, and none has been checked against a measurement. In AlN eight defects' effects on one changed by 100% of their mean size, on average, in a cell of twice the area."], "members": [{"member": "HfO₂", "r²SCAN+rVV10": 0.078, "r²SCAN": 0.085, "PBEsol": 0.077, "LDA": 0.068, "HSE06": 0.088}, {"member": "Hf₀.₅Zr₀.₅O₂ (ordered, in planes that alternate along c)", "r²SCAN+rVV10": 0.068, "r²SCAN": 0.075, "PBEsol": 0.068, "LDA": 0.059, "HSE06": 0.08}, {"member": "ZrO₂", "r²SCAN+rVV10": 0.039, "r²SCAN": 0.047, "PBEsol": 0.043, "LDA": 0.034, "HSE06": 0.058}], "agreement": {"margin": 0.02, "all methods": {"on_each_member's_sign": {"agree": 3, "disagree": 0}, "on_each_pair's_order": {"agree": 2, "disagree": 0, "too_close_to_tell": 1}}, "r²SCAN against r²SCAN+rVV10": {"on_each_member's_sign": {"agree": 3, "disagree": 0}, "on_each_pair's_order": {"agree": 2, "disagree": 0, "too_close_to_tell": 1}, "mean_difference": 0.00733, "mean_absolute_difference_as_percent_of_the_mean_size": 11.9, "mean_absolute_difference_in_changes_between_members_as_percent_of_their_mean_size": 2.6}, "PBEsol against r²SCAN+rVV10": {"on_each_member's_sign": {"agree": 3, "disagree": 0}, "on_each_pair's_order": {"agree": 2, "disagree": 0, "too_close_to_tell": 1}, "mean_difference": 0.001, "mean_absolute_difference_as_percent_of_the_mean_size": 2.7, "mean_absolute_difference_in_changes_between_members_as_percent_of_their_mean_size": 12.8}, "LDA against r²SCAN+rVV10": {"on_each_member's_sign": {"agree": 3, "disagree": 0}, "on_each_pair's_order": {"agree": 2, "disagree": 0, "too_close_to_tell": 1}, "mean_difference": -0.008, "mean_absolute_difference_as_percent_of_the_mean_size": 13.0, "mean_absolute_difference_in_changes_between_members_as_percent_of_their_mean_size": 12.8}, "HSE06 against r²SCAN+rVV10": {"on_each_member's_sign": {"agree": 3, "disagree": 0}, "on_each_pair's_order": {"agree": 2, "disagree": 0, "too_close_to_tell": 1}, "mean_difference": 0.0137, "mean_absolute_difference_as_percent_of_the_mean_size": 22.2, "mean_absolute_difference_in_changes_between_members_as_percent_of_their_mean_size": 23.1}}}]}